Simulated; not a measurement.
{"series": "The ideal strength of WC-type WC in tension along [2 -1 -1 0], by pressure", "what_changes": "the hydrostatic pressure", "about": "These values are gathered from the members' own records, and the series may have further members that aren't given here. A pair of members is compared in the methods that have both. The methods disagree on it if two put it in opposite orders, each by more than any stated margin, and it's otherwise too close to tell if one is within that margin. Signs are counted likewise. A percentage is null where the mean size is within the margin. Agreement between methods doesn't show that they're right.", "quantities": [{"quantity": "the peak stress, in GPa", "methods_and_checks": [{"for": ["-2 GPa", "4 GPa", "8 GPa"], "about": "The ideal strength is the first peak of the true stress against the engineering strain, along a path that keeps the cell's periodicity and the symmetry that the load leaves. It is an upper bound for a crystal with no defects, and real ones usually fail far below it. Each functional followed its own path in VASP 6.6.1 (a patched build). Values of this sort haven't been checked against measurements."}, {"for": ["0 GPa"], "about": "The ideal strength is the first peak of the true stress against the engineering strain, along a path that keeps the cell's periodicity and the symmetry that the load leaves. It is an upper bound for a crystal with no defects, and real ones usually fail far below it. Each functional followed its own path in VASP 6.6.1 (a patched build). On the cases calculated so far, the main method missed its check against published measurements, most of them taken from abstracts or at second hand: the limit in tension should be at least the strength of the best whiskers, nanowires and sheets, and was 2.4 times that at the median of 31 axes. But it was over 10% below in 5, mostly fcc metals along [1 1 0], whose measurements are themselves doubtful. Over all, the order was right in 84% of the pairs whose measurements differ by over 30%."}], "members": [{"member": "-2 GPa", "r2SCAN": 67.9, "PBEsol": 65.5, "RPBE": 61.2}, {"member": "0 GPa", "r2SCAN": 68.8, "PBEsol": 66.3, "RPBE": 62.1}, {"member": "4 GPa", "r2SCAN": 70.3, "PBEsol": 67.9, "RPBE": 63.6}, {"member": "8 GPa", "r2SCAN": 72.0, "PBEsol": 69.2, "RPBE": 65.3}], "agreement": {"margin": 0.2, "all methods": {"on_each_member's_sign": {"agree": 4, "disagree": 0}, "on_each_pair's_order": {"agree": 6, "disagree": 0}}, "PBEsol against r2SCAN": {"on_each_member's_sign": {"agree": 4, "disagree": 0}, "on_each_pair's_order": {"agree": 6, "disagree": 0}, "mean_difference": -2.52, "mean_absolute_difference_as_percent_of_the_mean_size": 3.6, "mean_absolute_difference_in_changes_between_members_as_percent_of_their_mean_size": 9.4}, "RPBE against r2SCAN": {"on_each_member's_sign": {"agree": 4, "disagree": 0}, "on_each_pair's_order": {"agree": 6, "disagree": 0}, "mean_difference": -6.7, "mean_absolute_difference_as_percent_of_the_mean_size": 9.6, "mean_absolute_difference_in_changes_between_members_as_percent_of_their_mean_size": 0.0}}}, {"quantity": "the strain at the peak, in per cent", "methods_and_checks": [{"for": ["-2 GPa", "4 GPa", "8 GPa"], "about": "The ideal strength is the first peak of the true stress against the engineering strain, along a path that keeps the cell's periodicity and the symmetry that the load leaves. It is an upper bound for a crystal with no defects, and real ones usually fail far below it. Each functional followed its own path in VASP 6.6.1 (a patched build). Values of this sort haven't been checked against measurements."}, {"for": ["0 GPa"], "about": "The ideal strength is the first peak of the true stress against the engineering strain, along a path that keeps the cell's periodicity and the symmetry that the load leaves. It is an upper bound for a crystal with no defects, and real ones usually fail far below it. Each functional followed its own path in VASP 6.6.1 (a patched build). On the cases calculated so far, the main method missed its check against published measurements, most of them taken from abstracts or at second hand: the limit in tension should be at least the strength of the best whiskers, nanowires and sheets, and was 2.4 times that at the median of 31 axes. But it was over 10% below in 5, mostly fcc metals along [1 1 0], whose measurements are themselves doubtful. Over all, the order was right in 84% of the pairs whose measurements differ by over 30%."}], "members": [{"member": "-2 GPa", "r2SCAN": 25.0, "PBEsol": 22.5, "RPBE": 25.0}, {"member": "0 GPa", "r2SCAN": 25.0, "PBEsol": 22.5, "RPBE": 25.0}, {"member": "4 GPa", "r2SCAN": 25.0, "PBEsol": 22.5, "RPBE": 22.5}, {"member": "8 GPa", "r2SCAN": 22.5, "PBEsol": 22.5, "RPBE": 22.5}], "agreement": {"margin": 2.0, "all methods": {"on_each_member's_sign": {"agree": 4, "disagree": 0}, "on_each_pair's_order": {"agree": 0, "disagree": 0, "too_close_to_tell": 6}}, "PBEsol against r2SCAN": {"on_each_member's_sign": {"agree": 4, "disagree": 0}, "on_each_pair's_order": {"agree": 0, "disagree": 0, "too_close_to_tell": 6}, "mean_difference": -1.88, "mean_absolute_difference_as_percent_of_the_mean_size": 7.7, "mean_absolute_difference_in_changes_between_members_as_percent_of_their_mean_size": null}, "RPBE against r2SCAN": {"on_each_member's_sign": {"agree": 4, "disagree": 0}, "on_each_pair's_order": {"agree": 2, "disagree": 0, "too_close_to_tell": 4}, "mean_difference": -0.625, "mean_absolute_difference_as_percent_of_the_mean_size": 2.6, "mean_absolute_difference_in_changes_between_members_as_percent_of_their_mean_size": null}}}]}